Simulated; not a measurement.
{"title": "Diffusion of Cd through orthorhombic MoN, as an interstitial", "series": ["Cd in conducting nitrides, between the sites", "Guests in orthorhombic MoN, between the sites"], "method": "Plane-wave PAW DFT in our DFT code, in a neutral periodic cell of the ideal crystal, of fixed size, at 0 K, with no zero-point energy or spin–orbit coupling. The learned potential PET-OMat-S 1.0 proposed starting structures, and gives none of the values. r²SCAN relaxed them with quicker settings: a 2×2×2 k-mesh, a smearing of 0.2 eV, coarser grids, larger cores for a host's late metals, and plane waves that fade out around 390 eV. r²SCAN's energies are single points at those structures, on a 7×7×6 mesh (interpolated from a coarser one) with that cutoff at 510 eV and a search for lower electronic and magnetic states, and are extrapolated from a smearing of 0.1 eV to none. PBEsol, RPBE and optB86b-vdW gave single points on the coarse mesh, with spin only where r²SCAN has moments and with those structures stretched to each one's own lattice, and take r²SCAN's correction for the mesh.", "search": "The potential found 20 forms and tried 107 paths between them. r²SCAN then made 23 relaxations, screened the saddles that could matter by single points, and made 25 climbing-image elastic bands, from bent starts. No saddle's vibrations were calculated. The search lets the guest push out a host atom that stays near, but adds no other defect to the ideal crystal. This is diffusion through the perfect lattice, while in a real film grain boundaries are often much faster.", "definitions": "The migration barrier is the highest saddle of the lowest path found on which the guest can travel without end, over the defect's lowest form. The highest saddle over the guest's own element is the solution energy plus the barrier. The guest comes from hexagonal close-packed Cd. A relaxation volume is by how much the defect would swell the crystal at a fixed shape (which the bulk modulus also assumes), and directions are on the conventional cell's three axes.", "known_errors": "Interstitials' barriers in compounds haven't been checked against measurements. In tests, a final mesh 1.6 times as dense moved 9 barriers by 0.01 eV on average (0.4% of their size, and 0.03 eV at most), and 21 vacancies' formation energies by 0.03 eV on average (1.4% of their size, and 0.13 eV at most). Cells of twice the size moved 14 barriers by 0.09 eV on average (3.0% of their size, and 0.39 eV at most), and 12 vacancies' formation energies by 0.07 eV on average (2.3% of their size, and 0.29 eV at most). VASP in our DFT code's place moved 7 barriers by 0.01 eV on average (0.3% of their size, and 0.02 eV at most), and 4 vacancies' formation energies by 0.01 eV on average (0.3% of their size, and 0.02 eV at most). The search can miss a lower path or form. Of 53 routes that a test searched again, twice as hard and with other potentials, 4 ended with a saddle or a resting form over 0.1 eV lower, and 2 with one that much higher, by up to 23% of the barrier. ", "doubts": ["Some of these results are doubtful; see the notes after them."], "host": {"name": "orthorhombic MoN", "structure": "MnP type, a distortion of the NiAs stacking, as a model of the hexagonal δ phase, which is unstable at 0 K in r²SCAN", "space_group": "Pnma (62)", "r²SCAN lattice constants, Å": [5.619, 2.854, 5.016], "r²SCAN bulk modulus, GPa": 355, "supercell": "96 sites, at least 10.24 Å from their images", "formation energy, eV per atom": {"r²SCAN": -0.51, "PBEsol": -0.61, "RPBE": -0.22, "optB86b-vdW": -0.59}, "r²SCAN mean Bader charges, e": {"Mo": 1.48, "N": -1.48}, "r²SCAN chemical potentials, in eV from the pure elements'": {"Mo-rich": {"Mo": 0.0, "N": -1.03}, "N-rich": {"Mo": -1.03, "N": 0.0}}}, "values": {"migration barrier, eV": {"r²SCAN": 2.75, "PBEsol": 2.59, "RPBE": 2.57, "optB86b-vdW": 2.6}, "solution energy, eV": {"r²SCAN": 10.8, "PBEsol": 11.26, "RPBE": 10.35, "optB86b-vdW": 10.9}, "highest saddle over the guest's own element, eV": {"r²SCAN": 13.55, "PBEsol": 13.84, "RPBE": 12.92, "optB86b-vdW": 13.5}, "directions": "That barrier is for travel along [0 1 0] or any equivalent.", "migration barrier within the (0 0 1) plane or any equivalent, eV": {"r²SCAN": 3.0, "PBEsol": 2.94, "RPBE": 2.78, "optB86b-vdW": 2.84}, "migration barrier in all three dimensions, eV": {"r²SCAN": 3.19, "PBEsol": 2.94, "RPBE": 2.94, "optB86b-vdW": 2.84}, "with the guest never resting on a host atom's site": {"lowest such form over the lowest of all, eV": {"r²SCAN": 2.43, "PBEsol": 1.85, "RPBE": 2.33, "optB86b-vdW": 2.0}, "migration barrier from that form, eV": {"r²SCAN": 0.8, "PBEsol": 1.25, "RPBE": 0.8, "optB86b-vdW": 1.08}}, "agreement": "r²SCAN, PBEsol, RPBE and optB86b-vdW put the migration barrier from 2.57 to 2.75 eV, a spread of 7% of r²SCAN's value."}, "rates": {"about": "Each is log₁₀ of a rate in s⁻¹, as ν exp(−E/kT) with that functional's energy. ν is 3.7 THz, the frequency in a sine-shaped well of the limiting hop's r²SCAN height, length and mass. That leaves out the entropy and the number of equivalent hops, which can add two or more decades, and an error of 0.1 eV is 0.75 decades at 400 °C.", "one interstitial's passages over the highest saddle": {"100 °C": {"r²SCAN": -24.6, "PBEsol": -22.3, "RPBE": -22.2, "optB86b-vdW": -22.6}, "400 °C": {"r²SCAN": -8.0, "PBEsol": -6.8, "RPBE": -6.7, "optB86b-vdW": -6.9}, "800 °C": {"r²SCAN": -0.4, "PBEsol": 0.4, "RPBE": 0.5, "optB86b-vdW": 0.3}}}, "the lowest form, in r²SCAN": {"form": "The guest is on a site of Mo, 0.1 Å from its centre. An atom of Mo (2.9 Å from the guest) lies off the sites, 1.93 Å from an atom of N.", "guest's nearest atoms' distances, Å": {"N": [2.27, 2.28, 2.35, 2.37, 2.43, 2.5], "Mo": [2.77, 2.83, 2.85, 2.91, 2.92]}, "guest's Bader charge, e": 0.91, "guest's Bader volume, Å³": 12.3, "guest's moment, μB": 0.0, "relaxation volume, Å³": 29.0, "atoms around the guest (x y z from it, Å)": "N -1.34 1.46 -1.09; N -1.31 -1.47 -1.14; N 1.66 1.52 0.67; N 1.78 -1.47 0.56; N 1.47 0.02 -1.93; N -2.12 -0.01 1.33; Mo 0.41 -1.92 1.96; Mo 0.26 1.86 2.12; Mo -2.81 -0.05 -0.50; Mo 2.88 0.08 -0.37; Mo -0.86 -0.14 2.79; Mo 0.08 2.96 -0.15; Mo 0.05 -3.00 -0.25; Mo 0.06 -1.37 -2.84; Mo 0.04 1.37 -2.86; N 1.30 -0.01 3.15; N -1.42 -2.87 1.37"}, "the highest saddle, in r²SCAN": {"on a hop in which": "an atom of Mo moves 2.24 Å and an atom of Mo moves 2.17 Å", "guest's nearest atoms' distances, Å": {"N": [2.09, 2.1, 2.28, 2.45], "Mo": [2.53, 2.6, 2.64]}, "guest's Bader charge, e": 0.74, "guest's Bader volume, Å³": 11.9, "guest's moment, μB": 0.0, "relaxation volume, Å³": 34.8, "atoms around the guest (x y z from it, Å)": "N 1.51 1.36 0.46; N -1.50 -0.25 1.45; N 1.41 -1.76 0.34; N -1.48 1.35 -1.41; Mo -1.12 -0.42 -2.23; Mo 1.06 -1.54 -1.81; Mo 0.07 1.34 2.27; N -1.62 -1.94 -1.22; Mo 0.03 -1.77 2.20; Mo 0.06 2.77 -0.61; Mo -2.86 -0.27 -0.26; Mo 2.90 -0.08 -0.38; N 1.90 0.08 -2.25; N -1.22 2.64 1.13; N 1.44 -0.24 2.78; Mo -0.07 -3.34 -0.39; Mo 0.26 1.48 -3.12"}, "path": {"about": "Energies here are r²SCAN's with the quicker settings, over form A, which is the lowest with the final ones. These hops can be repeated without end, and each round advances the guest by 2.85 Å along [0 1 0] on average.", "forms": {"A": {"energy, eV": 0.0, "form": "The guest is on a site of Mo, 0.1 Å from its centre. An atom of Mo (2.9 Å from the guest) lies off the sites, 1.93 Å from an atom of N."}, "B": {"energy, eV": 0.17, "form": "The guest is on a site of Mo, 0.45 Å from its centre. An atom of Mo (2.5 Å from the guest) lies off the sites, 1.91 Å from an atom of N."}, "C": {"energy, eV": 0.28, "form": "The guest is on a site of Mo, 0.46 Å from its centre. An atom of Mo (2.5 Å from the guest) lies off the sites, 1.91 Å from an atom of N."}, "D": {"energy, eV": 2.61, "form": "The guest lies off the sites, 1.51 Å from the nearest."}, "E": {"energy, eV": 2.51, "form": "The guest lies off the sites, 1.57 Å from the nearest."}}, "hops": [{"from": "B", "to": "C", "in which": "an atom of Mo moves 2.24 Å and an atom of Mo moves 2.17 Å", "top, eV": 2.8}, {"from": "C", "to": "B", "in which": "an atom of Mo moves 2.24 Å and an atom of Mo moves 2.17 Å", "top, eV": 2.8}, {"from": "B", "to": "D", "in which": "an atom of Mo moves 1.57 Å and the guest moves 1.49 Å", "top, eV": 2.63}, {"from": "D", "to": "E", "in which": "an atom of N moves 0.8 Å", "top, eV": 2.71}, {"from": "E", "to": "D", "in which": "an atom of N moves 0.8 Å", "top, eV": 2.71}, {"from": "D", "to": "B", "in which": "an atom of Mo moves 1.57 Å and the guest moves 1.49 Å", "top, eV": 2.63}]}, "notes_on_the_results": {"doubts": ["With the quicker settings the perfect supercell distorts by itself, and gains 0.07 eV. Its defects may distort it differently, so their energies are uncertain by about that much."]}, "run_times": ["r²SCAN relaxation of the perfect supercell, in our DFT code (96 atoms): 48 s on 16 vCPUs (AMD EPYC).", "r²SCAN single points at the full cutoff, on the fine mesh with a search for lower electronic states, and on the coarse mesh, in our DFT code (96 atoms): 607 s on 16 vCPUs (AMD EPYC).", "single points in PBEsol, RPBE, optB86b-vdW, in our DFT code (96 atoms): 63 s on 8 vCPUs (AMD EPYC).", "relaxations of a reference crystal or molecule in each functional, in our DFT code, 8 runs (1 to 8 atoms): 6 to 66 s each on 8 vCPUs (AMD EPYC).", "a search for forms and paths with the learned potential PET-OMat-S 1.0, which only proposes structures (97 atoms): 1,401 s on 8 vCPUs (Intel Xeon).", "a stretch of the search for the lowest path, which is many r²SCAN relaxations and elastic bands, in our DFT code (97 atoms): 580 s on one H100.", "r²SCAN single points at the full cutoff, on the fine mesh with a search for lower electronic states, and on the coarse mesh, in our DFT code, 11 runs (97 atoms): 29 to 66 s each on one H100.", "single points in PBEsol, RPBE, optB86b-vdW, in our DFT code (97 atoms): 48 s on one H100."]}